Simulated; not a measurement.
{"material": "F-43m InP(110) on P-3m1 Ba₃MgNb₂O₉(11-20)", "family": "junctions of semiconductors and insulators", "design": {"substrate": "Ba3MgNb2O9", "film": "InP", "fit": 1}, "method": "One abrupt interface between two stoichiometric slabs in vacuum, at 0 K, with the film strained to the substrate. Indices are on the axes of each space group's standard setting. Each crystal was relaxed beforehand in r²SCAN+rVV10 in VASP. The learned potential PET-MAD ranked its faces and endings, and with D3 chose the arrangement, and but for magnetic metals and some other magnets set the film's thinning and inner displacements and each slab's far face, which DFT holds as they are. r²SCAN+rVV10 in our DFT code (PAW, 480 eV, dipole correction) relaxed up to 6 Å on each side of the interface, and the same atoms of each slab alone, for up to three pairs of endings. The values are those of the pair with the highest work of separation less the cost of its two cuts, which is the potential's less what the bare slabs gain in DFT. Band edges are those of the unstrained bulk crystals in HSE06, plus any spin–orbit shift from r²SCAN in VASP, lined up by the atoms' potentials in each slab's middle, and followed to the interface along any field there.", "check_against_measurements": {"summary": "The valence offsets were compared with published measurements on 103 pairs, whatever face was measured, and the conduction offsets on 40, many of them derived from measured gaps. They were 0.91 and 0.93 eV off (root mean square). Half of the valence offsets were within 0.38 eV, but 19 missed by over 1 eV, and the worst by 3.9 eV. Sorted afterwards, those with a face that is said to be made neutral by a partly filled plane, or with a warning of a field, did no better than predicting no change, and those with a gap of over 6 eV were about 1.2 eV off. The work and the dipole are unchecked. About a fifth of the library was added after this comparison: most of its magnets, ordered alloys and semimetals, every crystal of over 24 atoms, and those with Pr, Nd or a noble gas.", "properties": {"valence offset": {"bar": "missed, with a mean error in a change of 0.92 eV, against a bar of 0.35 and 1.76 for predicting no change", "least_change_taken_as_resolved": "0.95 eV"}, "conduction offset": {"bar": "missed, with a mean error in a change of 0.70 eV, against a bar of 0.35 and 1.42 for predicting no change", "least_change_taken_as_resolved": "0.95 eV"}}}, "known_limit": "Our DFT code often warns that a k-mesh, which is shifted off Γ, lacks the crystal's symmetry. For 107 bulk crystals with that warning, the HSE06 gaps were within 0.1 eV of VASP's. Its effect on the slabs is untested.", "warnings": ["Nothing tests how far the two crystals would react in time, or whether this interface could be grown. Other faces, endings or oxygen contents can give very different values."], "caution": "Some of these results are doubtful; see the notes after them.", "substrate": {"formula": "Ba3MgNb2O9", "space_group": "P-3m1", "lattice_lengths_A": [5.762, 5.762, 7.072], "face": "(11-20)", "cells_in_the_ending": 1, "outer_planes_before_relaxing": "O₃, Ba₃MgNb₂O₃ at 1.4 Å, O₆ at 2.9 Å (the cut goes through a plane of O₆, and leaves it partly filled, with O₃)", "on_the_relaxed_bare_face": "each element's outermost atom lies at a depth of 0.0 Å for O, 1.1 Å for Ba, 1.2 Å for Nb and 1.7 Å for Mg", "hse06_gap_eV": 4.26, "r2scan_rvv10_gap_without_spin_orbit_coupling_eV": 3.29, "spin_orbit_coupling_included": true, "bare_ionisation_energy_eV": 7.1, "bare_electron_affinity_eV": 2.84}, "film": {"formula": "InP", "space_group": "F-43m", "lattice_lengths_A": [5.886, 5.886, 5.886], "face": "(110)", "cells_in_the_ending": 1, "outer_planes_before_relaxing": "InP, InP at 2.1 Å", "on_the_relaxed_bare_face": "each element's outermost atom lies at a depth of 0.0 Å for P and 0.7 Å for In", "note": "The lattice lengths are the unstrained crystal's, and the bare levels the strained film's.", "hse06_gap_eV": 1.38, "r2scan_rvv10_gap_without_spin_orbit_coupling_eV": 1.06, "spin_orbit_coupling_included": true, "bare_ionisation_energy_eV": 5.55, "bare_electron_affinity_eV": 4.17}, "fit": "3 cells of InP(110) on 1 of Ba₃MgNb₂O₉(11-20), with [1-1-2] along [0001], in 70.6 Å² and 171 atoms; the film is strained by −1.9% and −2.1% in the plane and +1.7% along its normal", "values": {"valence_offset_eV": 2.73, "conduction_offset_eV": -0.14, "work_of_separation_J_per_m2": 0.99, "shortest_distance_across_A": 2.18, "interface_dipole_eV": 1.18, "alignment": "between types I and II, as the two conduction edges are nearly level"}, "standard_errors": {}, "definitions": {"valence_offset_eV": "The film's valence edge less the substrate's.", "conduction_offset_eV": "The film's conduction edge less the substrate's.", "work_of_separation_J_per_m2": "The energy to part the interface into two relaxed slabs, with the film still strained.", "shortest_distance_across_A": "The shortest distance between an atom of the substrate and one of the film.", "interface_dipole_eV": "How far joining raises the film's levels against the substrate's, from where a common vacuum level puts them."}, "search": ["the learned potential PET-MAD, with D3's dispersion, relaxed 32 placings, and has a work of separation of 0.96 J/m² for this one", "Ba₃MgNb₂O₉ ends, before relaxing and in one cell of its face, in O₃, Ba₃MgNb₂O₃ at 1.4 Å, O₆ at 2.9 Å (the cut goes through a plane of O₆, and leaves it partly filled, with O₃)", "InP ends, before relaxing and in one cell of its face, in InP, InP at 2.1 Å"], "other_endings": [], "bonding": "shortest distance across 2.18 Å (In–O, the film's atom first); contacts within 1.17 times their covalent radii and 0.7 Å of both atoms' shortest: In–O 4.3 per nm² at 2.18–2.27 Å, P–Mg 1.4 per nm² at 2.77 Å, P–Ba 2.8 per nm² at 3.12–3.22 Å", "structure": {"cell_A": [[7.072, 0.0, 0.0], [0.0, 9.98, 0.0], [0.0, 0.0, 56.0]], "symbols": "O O O Ba Ba Ba Mg Nb Nb O O O O O O O O O Ba Ba Ba Mg Nb Nb O O O O O O O O O Ba Ba Ba Mg Nb Nb O O O O O O O O O Ba Ba Ba Mg Nb Nb O O O O O O O O O Ba Ba Ba Mg Nb Nb O O O O O O O O O Ba Ba Ba Mg Nb Nb O O O O O O O O O Ba Ba Ba Mg Nb Nb O O O O O O In P In P In P In P In P In P In P In P In P In P In P In P In P In P In P In P In P In P In P In P In P In P In P In P In P In P In P In P In P In P In P In P In P", "substrate_atoms": 105, "positions_from_the_learned_potential_A": [[0.17, 2.38, 6.82], [2.36, 5.95, 6.61], [4.81, 4.14, 6.53], [0.02, 0.08, 8.02], [4.77, 6.4, 7.87], [2.38, 3.41, 7.54], [3.49, 9.96, 8.19], [1.4, 6.6, 8.0], [5.79, 3.18, 7.71], [0.07, 5.15, 7.94], [2.2, 8.44, 7.82], [4.67, 1.57, 7.81], [4.8, 4.1, 9.27], [2.43, 5.94, 9.38], [7.03, 7.56, 9.24], [7.0, 2.43, 9.48], [2.25, 0.91, 9.33], [4.77, 9.07, 9.33], [7.04, 4.96, 10.74], [4.7, 1.73, 10.78], [2.36, 8.35, 10.87], [3.59, 4.96, 10.77], [1.24, 1.74, 10.77], [5.83, 8.31, 10.78], [0.0, 9.94, 10.79], [2.3, 3.31, 10.79], [4.8, 6.69, 10.8], [4.76, 9.13, 12.19], [2.31, 0.85, 12.19], [0.0, 2.49, 12.23], [0.0, 7.48, 12.23], [2.31, 5.84, 12.27], [4.76, 4.14, 12.27], [0.0, 9.98, 13.67], [4.72, 6.65, 13.67], [2.36, 3.33, 13.67], [3.54, 9.98, 13.67], [1.27, 6.65, 13.67], [5.8, 3.33, 13.67], [0.0, 4.99, 13.67], [2.31, 8.27, 13.67], [4.76, 1.71, 13.67], [4.76, 4.14, 15.07], [2.31, 5.84, 15.07], [0.0, 7.48, 15.11], [0.0, 2.49, 15.11], [2.31, 0.85, 15.15], [4.76, 9.13, 15.15], [0.0, 4.99, 16.55], [4.72, 1.66, 16.55], [2.36, 8.32, 16.55], [3.54, 4.99, 16.55], [1.27, 1.66, 16.55], [5.8, 8.32, 16.55], [0.0, 9.98, 16.55], [2.31, 3.28, 16.55], [4.76, 6.7, 16.55], [4.76, 9.13, 17.95], [2.31, 0.85, 17.95], [0.0, 2.49, 17.99], [0.0, 7.48, 17.99], [2.31, 5.84, 18.03], [4.76, 4.14, 18.03], [0.0, 9.98, 19.43], [4.72, 6.65, 19.43], [2.36, 3.33, 19.43], [3.54, 9.98, 19.43], [1.27, 6.65, 19.43], [5.8, 3.33, 19.43], [0.0, 4.99, 19.43], [2.31, 8.27, 19.43], [4.76, 1.71, 19.43], [4.76, 4.14, 20.83], [2.31, 5.84, 20.83], [0.0, 7.48, 20.87], [0.0, 2.49, 20.87], [2.31, 0.85, 20.91], [4.76, 9.13, 20.91], [7.06, 4.96, 22.31], [4.71, 1.7, 22.29], [2.35, 8.34, 22.26], [3.58, 4.96, 22.29], [1.26, 1.72, 22.32], [5.81, 8.32, 22.29], [0.0, 9.94, 22.34], [2.32, 3.3, 22.29], [4.77, 6.7, 22.29], [4.78, 9.07, 23.78], [2.26, 0.94, 23.78], [7.05, 2.52, 23.64], [7.03, 7.45, 23.82], [2.43, 5.83, 23.83], [4.82, 4.12, 23.79], [7.04, 9.9, 25.16], [4.76, 6.46, 25.08], [2.39, 3.3, 25.43], [3.47, 9.98, 25.04], [1.34, 6.61, 25.11], [5.83, 3.16, 25.23], [0.13, 5.06, 25.2], [2.15, 8.43, 24.99], [4.72, 1.65, 25.05], [4.84, 4.12, 26.54], [2.36, 6.45, 26.66], [0.05, 2.18, 26.3], [3.41, 8.35, 48.8], [5.61, 7.41, 49.47], [6.61, 8.11, 47.2], [1.92, 7.3, 47.08], [3.09, 8.12, 44.97], [5.48, 7.31, 45.03], [6.6, 8.1, 42.89], [1.92, 7.3, 42.89], [3.07, 8.1, 40.77], [5.45, 7.3, 40.77], [6.6, 8.1, 38.66], [1.92, 7.3, 38.66], [3.07, 8.1, 36.54], [5.45, 7.3, 36.54], [6.6, 8.1, 34.43], [1.92, 7.3, 34.43], [3.11, 8.17, 32.35], [5.48, 7.27, 32.3], [6.62, 8.08, 30.16], [1.95, 7.31, 30.3], [3.15, 7.89, 28.16], [5.67, 7.44, 27.9], [1.05, 1.69, 48.8], [3.26, 0.76, 49.47], [4.25, 1.46, 47.2], [6.64, 0.65, 47.08], [0.73, 1.46, 44.97], [3.12, 0.66, 45.03], [4.25, 1.45, 42.89], [6.63, 0.64, 42.89], [0.71, 1.45, 40.77], [3.1, 0.64, 40.77], [4.25, 1.45, 38.66], [6.63, 0.64, 38.66], [0.71, 1.45, 36.54], [3.1, 0.64, 36.54], [4.25, 1.45, 34.43], [6.63, 0.64, 34.43], [0.68, 1.42, 32.29], [3.11, 0.7, 32.23], [4.12, 1.38, 29.93], [6.53, 0.61, 30.19], [0.79, 1.7, 28.38], [2.94, 0.46, 27.74], [5.77, 5.02, 48.8], [0.9, 4.09, 49.47], [1.89, 4.78, 47.2], [4.28, 3.98, 47.08], [5.44, 4.79, 44.97], [0.77, 3.99, 45.03], [1.89, 4.78, 42.89], [4.28, 3.97, 42.89], [5.42, 4.78, 40.77], [0.74, 3.97, 40.77], [1.89, 4.78, 38.66], [4.28, 3.97, 38.66], [5.42, 4.78, 36.54], [0.74, 3.97, 36.54], [1.89, 4.78, 34.43], [4.28, 3.97, 34.43], [5.45, 4.74, 32.32], [0.75, 3.93, 32.39], [2.0, 4.81, 30.4], [4.35, 3.92, 30.2], [5.75, 4.9, 28.34], [1.05, 4.13, 28.27]], "relaxed_positions_A": [[0.17, 2.38, 6.82], [2.36, 5.95, 6.61], [4.81, 4.14, 6.53], [0.02, 0.08, 8.02], [4.77, 6.4, 7.87], [2.38, 3.41, 7.54], [3.49, 9.96, 8.19], [1.4, 6.6, 8.0], [5.79, 3.18, 7.71], [0.07, 5.15, 7.94], [2.2, 8.44, 7.82], [4.67, 1.57, 7.81], [4.8, 4.1, 9.27], [2.43, 5.94, 9.38], [7.03, 7.56, 9.24], [7.0, 2.43, 9.48], [2.25, 0.91, 9.33], [4.77, 9.07, 9.33], [7.04, 4.96, 10.74], [4.7, 1.73, 10.78], [2.36, 8.35, 10.87], [3.59, 4.96, 10.77], [1.24, 1.74, 10.77], [5.83, 8.31, 10.78], [0.0, 9.94, 10.79], [2.3, 3.31, 10.79], [4.8, 6.69, 10.8], [4.76, 9.13, 12.19], [2.31, 0.85, 12.19], [0.0, 2.49, 12.23], [0.0, 7.48, 12.23], [2.31, 5.84, 12.27], [4.76, 4.14, 12.27], [0.0, 9.98, 13.67], [4.72, 6.65, 13.67], [2.36, 3.33, 13.67], [3.54, 9.98, 13.67], [1.27, 6.65, 13.67], [5.8, 3.33, 13.67], [0.0, 4.99, 13.67], [2.31, 8.27, 13.67], [4.76, 1.71, 13.67], [4.76, 4.14, 15.07], [2.31, 5.84, 15.07], [0.0, 7.48, 15.11], [0.0, 2.49, 15.11], [2.31, 0.85, 15.15], [4.76, 9.13, 15.15], [0.0, 4.99, 16.55], [4.72, 1.66, 16.55], [2.36, 8.32, 16.55], [3.54, 4.99, 16.55], [1.27, 1.66, 16.55], [5.8, 8.32, 16.55], [0.0, 9.98, 16.55], [2.31, 3.28, 16.55], [4.76, 6.7, 16.55], [4.76, 9.13, 17.95], [2.31, 0.85, 17.95], [0.0, 2.49, 17.99], [0.0, 7.48, 17.99], [2.31, 5.84, 18.03], [4.76, 4.14, 18.03], [0.0, 9.98, 19.43], [4.72, 6.65, 19.43], [2.36, 3.33, 19.43], [3.54, 9.98, 19.43], [1.27, 6.65, 19.43], [5.8, 3.33, 19.43], [0.0, 4.99, 19.43], [2.31, 8.27, 19.43], [4.76, 1.71, 19.43], [4.76, 4.14, 20.83], [2.31, 5.84, 20.83], [0.0, 7.48, 20.87], [0.0, 2.49, 20.87], [2.31, 0.85, 20.91], [4.76, 9.13, 20.91], [7.06, 4.96, 22.32], [4.71, 1.7, 22.29], [2.35, 8.34, 22.27], [3.58, 4.95, 22.3], [1.26, 1.71, 22.33], [5.81, 8.32, 22.3], [-0.0, 9.95, 22.34], [2.32, 3.3, 22.28], [4.77, 6.7, 22.27], [4.77, 9.06, 23.77], [2.26, 0.94, 23.77], [7.06, 2.52, 23.64], [7.03, 7.45, 23.8], [2.43, 5.83, 23.82], [4.83, 4.11, 23.78], [7.03, 9.89, 25.19], [4.75, 6.45, 25.07], [2.39, 3.3, 25.44], [3.46, 9.98, 25.04], [1.34, 6.61, 25.1], [5.83, 3.16, 25.24], [0.13, 5.06, 25.19], [2.14, 8.43, 24.98], [4.72, 1.64, 25.04], [4.85, 4.12, 26.53], [2.37, 6.45, 26.65], [0.05, 2.19, 26.29], [3.42, 8.34, 48.8], [5.63, 7.41, 49.47], [6.62, 8.11, 47.2], [1.94, 7.3, 47.09], [3.1, 8.11, 44.97], [5.49, 7.31, 45.03], [6.62, 8.1, 42.89], [1.93, 7.29, 42.89], [3.08, 8.1, 40.77], [5.47, 7.29, 40.77], [6.62, 8.1, 38.66], [1.93, 7.29, 38.66], [3.08, 8.1, 36.54], [5.47, 7.29, 36.54], [6.62, 8.1, 34.43], [1.93, 7.29, 34.43], [3.13, 8.18, 32.36], [5.49, 7.27, 32.29], [6.63, 8.09, 30.15], [1.96, 7.32, 30.3], [3.15, 7.9, 28.16], [5.68, 7.45, 27.88], [1.07, 1.69, 48.8], [3.27, 0.76, 49.47], [4.26, 1.45, 47.2], [6.65, 0.65, 47.09], [0.74, 1.46, 44.97], [3.14, 0.66, 45.03], [4.26, 1.45, 42.89], [6.65, 0.64, 42.89], [0.72, 1.45, 40.77], [3.11, 0.64, 40.77], [4.26, 1.45, 38.66], [6.65, 0.64, 38.66], [0.72, 1.45, 36.54], [3.11, 0.64, 36.54], [4.26, 1.45, 34.43], [6.65, 0.64, 34.43], [0.69, 1.42, 32.3], [3.12, 0.71, 32.22], [4.13, 1.38, 29.92], [6.54, 0.62, 30.18], [0.81, 1.74, 28.39], [2.95, 0.47, 27.72], [5.78, 5.02, 48.8], [0.91, 4.08, 49.47], [1.91, 4.78, 47.2], [4.29, 3.97, 47.09], [5.46, 4.79, 44.97], [0.78, 3.98, 45.03], [1.9, 4.77, 42.89], [4.29, 3.97, 42.89], [5.44, 4.77, 40.77], [0.75, 3.97, 40.77], [1.9, 4.77, 38.66], [4.29, 3.97, 38.66], [5.44, 4.77, 36.54], [0.75, 3.97, 36.54], [1.9, 4.77, 34.43], [4.29, 3.97, 34.43], [5.45, 4.73, 32.32], [0.76, 3.93, 32.39], [2.0, 4.82, 30.4], [4.34, 3.92, 30.2], [5.75, 4.92, 28.35], [1.07, 4.18, 28.24]], "largest_force_eV_per_A": 0.072}, "notes_on_the_results": {"warnings": ["Ba₃MgNb₂O₉'s bare levels, and so the dipole, are those of its partly filled plane, and may be far from a real surface's. So may the line-up, where the crystals hardly bond."]}, "run_times": ["structure search with the learned potential PET-MAD and D3 (171 atoms): 601 s on 16 vCPUs (AMD EPYC).", "r²SCAN+rVV10 potentials and edges of a bulk crystal in our DFT code, 2 runs (2 to 15 atoms): 8 to 13 s each on 16 vCPUs (AMD EPYC, Intel Xeon).", "HSE06 band edges of a bulk crystal in our DFT code, 2 runs (2 to 15 atoms): 10 to 19 s each on 16 vCPUs (AMD EPYC, Intel Xeon).", "r²SCAN+rVV10 relaxation of a slab in our DFT code, 3 runs (66 to 171 atoms): 86 to 1,176 s each on 16 vCPUs (AMD EPYC, Intel Xeon).", "r²SCAN+rVV10 single point of a slab in our DFT code, 3 runs (66 to 171 atoms): 76 to 283 s each on 16 vCPUs (Intel Xeon)."]}